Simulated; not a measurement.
{"series": "added HF, on a rearranged form of fluorinated wurtzite ZnO(10-10), with F", "what_changes": "the coverage", "about": "These values are gathered from the members' own records, and the series may have further members that aren't given here. A pair of members is compared in the methods that have both. The methods disagree on it if two put it in opposite orders, each by more than any stated margin, and it's otherwise too close to tell if one is within that margin. Signs are counted likewise. A percentage is null where the mean size is within the margin. Agreement between methods doesn't show that they're right.", "quantities": [{"quantity": "the mean energy of HF(g) → HF(surface, split or whole), in eV", "methods_and_checks": ["r²SCAN+rVV10, on the lowest structures that a search on learned potentials and DFT's relaxations found. A mean or a change counts from the starting surface. RPBE, rev-vdW-DF2 and HSE06 are single points on the r²SCAN+rVV10 structures and lattice, and of those only rev-vdW-DF2 has dispersion. The cell keeps the untreated lattice, so a modified layer can be strained. Energies have no zero-point, thermal or spin–orbit terms, and none is a barrier. These values haven't been checked against measurements. The starting surface is a rearranged form, which a search with nothing added found below the surface as it was first made."], "members": [{"member": "0.7 per nm², or 1/8 for each (1×1) cell of the unreconstructed face", "note": "Back bonds broken in the cell: 3 (1 of them to the starting surface's bridging OH, NHₓ or F). Added atoms that lie beneath a neighbour, other than H on N, O or a halogen: 1. Still whole: 0 of the 1 HF. New bonds among the surface's own atoms: 2 Zn–F.", "r²SCAN+rVV10": -0.89, "RPBE": -0.26, "rev-vdW-DF2": -0.62, "HSE06": -0.59}, {"member": "1.5 per nm², or 1/4 for each (1×1) cell of the unreconstructed face", "note": "Back bonds broken in the cell: 3 (1 of them to the starting surface's bridging OH, NHₓ or F). Added atoms that lie beneath a neighbour, other than H on N, O or a halogen: 2. Still whole: 0 of the 2 HF. New bonds among the surface's own atoms: 2 Zn–F. Formed, and still on the surface: 1 H₂O (1 bonded to an atom of the surface).", "r²SCAN+rVV10": -0.93, "RPBE": -0.23, "rev-vdW-DF2": -0.66, "HSE06": -0.56}, {"member": "3.0 per nm², or 1/2 for each (1×1) cell of the unreconstructed face", "note": "Back bonds broken in the cell: 23 (9 of them to the starting surface's bridging OH, NHₓ or F). Added atoms that lie beneath a neighbour, other than H on N, O or a halogen: 3. Atoms other than H, N, O, S and halogens that lie over 1.2 Å from the starting places that they best match: 4 Zn (up to 3.6 Å). Still whole: 0 of the 4 HF. New bonds among the surface's own atoms: 10 Zn–O and 16 Zn–F. These changes count from the rearranged start. Of the back bonds of the surface as it was first made it breaks fewer (18), so some may only undo that rearrangement.", "r²SCAN+rVV10": -1.04, "RPBE": 0.06, "rev-vdW-DF2": -0.64, "HSE06": -0.42}, {"member": "4.5 per nm², or 3/4 for each (1×1) cell of the unreconstructed face", "note": "Back bonds broken in the cell: 22 (8 of them to the starting surface's bridging OH, NHₓ or F). Added atoms that lie beneath a neighbour, other than H on N, O or a halogen: 2. Atoms other than H, N, O, S and halogens that lie over 1.2 Å from the starting places that they best match: 7 Zn (up to 3.7 Å; 3 lifted by over 1.5 Å, and at most 1.8). Still whole: 0 of the 6 HF. New bonds among the surface's own atoms: 18 Zn–F and 6 Zn–O. These changes count from the rearranged start. Of the back bonds of the surface as it was first made it breaks fewer (11), so some may only undo that rearrangement.", "r²SCAN+rVV10": -1.19, "RPBE": -0.18, "rev-vdW-DF2": -0.82, "HSE06": -0.66}, {"member": "6.0 per nm², or 1 for each (1×1) cell of the unreconstructed face", "note": "Back bonds broken in the cell: 24 (8 of them to the starting surface's bridging OH, NHₓ or F). Added atoms that lie beneath a neighbour, other than H on N, O or a halogen: 4. Atoms other than H, N, O, S and halogens that lie over 1.2 Å from the starting places that they best match: 8 Zn (up to 3.8 Å; 3 lifted by over 1.5 Å, and at most 1.6). With so many moved, another matching of the atoms could give far fewer broken and new bonds. Still whole: 0 of the 8 HF. New bonds among the surface's own atoms: 21 Zn–F and 6 Zn–O. These changes count from the rearranged start. Of the back bonds of the surface as it was first made it breaks fewer (12), so some may only undo that rearrangement.", "r²SCAN+rVV10": -1.32, "RPBE": -0.33, "rev-vdW-DF2": -0.95, "HSE06": -0.82}], "agreement": {"margin": 0.03, "all methods": {"on_each_member's_sign": {"agree": 4, "disagree": 1}, "on_each_pair's_order": {"agree": 5, "disagree": 4, "too_close_to_tell": 1}}, "RPBE against r²SCAN+rVV10": {"on_each_member's_sign": {"agree": 4, "disagree": 1}, "on_each_pair's_order": {"agree": 5, "disagree": 4, "too_close_to_tell": 1}, "mean_difference": 0.886, "mean_absolute_difference_as_percent_of_the_mean_size": 82.5, "mean_absolute_difference_in_changes_between_members_as_percent_of_their_mean_size": 111.6}, "rev-vdW-DF2 against r²SCAN+rVV10": {"on_each_member's_sign": {"agree": 5, "disagree": 0}, "on_each_pair's_order": {"agree": 8, "disagree": 0, "too_close_to_tell": 2}, "mean_difference": 0.336, "mean_absolute_difference_as_percent_of_the_mean_size": 31.3, "mean_absolute_difference_in_changes_between_members_as_percent_of_their_mean_size": 32.1}, "HSE06 against r²SCAN+rVV10": {"on_each_member's_sign": {"agree": 5, "disagree": 0}, "on_each_pair's_order": {"agree": 7, "disagree": 2, "too_close_to_tell": 1}, "mean_difference": 0.464, "mean_absolute_difference_as_percent_of_the_mean_size": 43.2, "mean_absolute_difference_in_changes_between_members_as_percent_of_their_mean_size": 71.4}}}, {"quantity": "the rise of the vacuum level over the slab's inside, in eV", "methods_and_checks": ["r²SCAN+rVV10, on the lowest structures that a search on learned potentials and DFT's relaxations found. A mean or a change counts from the starting surface. RPBE, rev-vdW-DF2 and HSE06 are single points on the r²SCAN+rVV10 structures and lattice, and of those only rev-vdW-DF2 has dispersion. The cell keeps the untreated lattice, so a modified layer can be strained. Energies have no zero-point, thermal or spin–orbit terms, and none is a barrier. These values haven't been checked against measurements. The starting surface is a rearranged form, which a search with nothing added found below the surface as it was first made. A rebuilt layer's shift of levels depends on the structure that its search ended in, which all the methods share. In 76 such layers a second search moved it by a mean 22% (0.24 eV) in r²SCAN+rVV10, and by up to 2 eV, with a change of sign. It moved 78 plain overlayers' shifts by a mean 4%, and seven of those by 0.05 to 0.5 eV."], "members": [{"member": "0.7 per nm², or 1/8 for each (1×1) cell of the unreconstructed face", "r²SCAN+rVV10": -0.03, "RPBE": -0.03, "rev-vdW-DF2": -0.03, "HSE06": -0.03}, {"member": "1.5 per nm², or 1/4 for each (1×1) cell of the unreconstructed face", "r²SCAN+rVV10": -0.25, "RPBE": -0.23, "rev-vdW-DF2": -0.23, "HSE06": -0.26}, {"member": "3.0 per nm², or 1/2 for each (1×1) cell of the unreconstructed face", "r²SCAN+rVV10": -0.58, "RPBE": -0.53, "rev-vdW-DF2": -0.53, "HSE06": -0.65}, {"member": "4.5 per nm², or 3/4 for each (1×1) cell of the unreconstructed face", "r²SCAN+rVV10": -0.41, "RPBE": -0.39, "rev-vdW-DF2": -0.39, "HSE06": -0.44}, {"member": "6.0 per nm², or 1 for each (1×1) cell of the unreconstructed face", "r²SCAN+rVV10": -0.55, "RPBE": -0.53, "rev-vdW-DF2": -0.55, "HSE06": -0.56}], "agreement": {"margin": 0.03, "all methods": {"on_each_member's_sign": {"agree": 4, "disagree": 0, "too_close_to_tell": 1}, "on_each_pair's_order": {"agree": 9, "disagree": 0, "too_close_to_tell": 1}}, "RPBE against r²SCAN+rVV10": {"on_each_member's_sign": {"agree": 4, "disagree": 0, "too_close_to_tell": 1}, "on_each_pair's_order": {"agree": 9, "disagree": 0, "too_close_to_tell": 1}, "mean_difference": 0.022, "mean_absolute_difference_as_percent_of_the_mean_size": 6.0, "mean_absolute_difference_in_changes_between_members_as_percent_of_their_mean_size": 7.1}, "rev-vdW-DF2 against r²SCAN+rVV10": {"on_each_member's_sign": {"agree": 4, "disagree": 0, "too_close_to_tell": 1}, "on_each_pair's_order": {"agree": 9, "disagree": 0, "too_close_to_tell": 1}, "mean_difference": 0.018, "mean_absolute_difference_as_percent_of_the_mean_size": 4.9, "mean_absolute_difference_in_changes_between_members_as_percent_of_their_mean_size": 8.6}, "HSE06 against r²SCAN+rVV10": {"on_each_member's_sign": {"agree": 4, "disagree": 0, "too_close_to_tell": 1}, "on_each_pair's_order": {"agree": 9, "disagree": 0, "too_close_to_tell": 1}, "mean_difference": -0.024, "mean_absolute_difference_as_percent_of_the_mean_size": 6.6, "mean_absolute_difference_in_changes_between_members_as_percent_of_their_mean_size": 11.4}}}, {"quantity": "the energy to take off ZnF₂(g), in eV", "methods_and_checks": ["r²SCAN+rVV10. Each value is one local removal from the lowest structure that a search found, with ligands from within 5 Å. What stays behind was only relaxed, so a value is an upper bound, and can jump by several eV between members with the atom that was within reach and how well its hole heals. All the methods share those structures, so their agreement doesn't make such a jump a trend in etching. None has been checked against a measurement. RPBE, rev-vdW-DF2 and HSE06 are single points on the r²SCAN+rVV10 structures and lattice, and of those only rev-vdW-DF2 has dispersion. The cell keeps the untreated lattice, so a modified layer can be strained. Energies have no zero-point, thermal or spin–orbit terms, and none is a barrier."], "members": [{"member": "0.7 per nm², or 1/8 for each (1×1) cell of the unreconstructed face", "note": "Bonds cut: 1 Zn–O and 3 Zn–F. It had 2 of its 2 ligands already.", "r²SCAN+rVV10": 3.45, "RPBE": 2.4, "rev-vdW-DF2": 2.95, "HSE06": 3.19}, {"member": "1.5 per nm², or 1/4 for each (1×1) cell of the unreconstructed face", "note": "Bonds cut: 1 Zn–O and 4 Zn–F. It had 2 of its 2 ligands already.", "r²SCAN+rVV10": 2.98, "RPBE": 1.4, "rev-vdW-DF2": 2.27, "HSE06": 2.28}, {"member": "3.0 per nm², or 1/2 for each (1×1) cell of the unreconstructed face", "note": "Bonds cut: 4 Zn–F and 1 Zn–O. It had 2 of its 2 ligands already.", "r²SCAN+rVV10": 3.54, "RPBE": 1.9, "rev-vdW-DF2": 2.87, "HSE06": 2.78}, {"member": "4.5 per nm², or 3/4 for each (1×1) cell of the unreconstructed face", "note": "Bonds cut: 5 Zn–F and 1 Zn–O. It had 2 of its 2 ligands already.", "r²SCAN+rVV10": 3.39, "RPBE": 1.34, "rev-vdW-DF2": 2.57, "HSE06": 2.41}, {"member": "6.0 per nm², or 1 for each (1×1) cell of the unreconstructed face", "note": "Bonds cut: 5 Zn–F. It had 2 of its 2 ligands already.", "r²SCAN+rVV10": 3.88, "RPBE": 1.5, "rev-vdW-DF2": 2.9, "HSE06": 2.84}], "agreement": {"margin": 0.03, "all methods": {"on_each_member's_sign": {"agree": 5, "disagree": 0}, "on_each_pair's_order": {"agree": 6, "disagree": 4}}, "RPBE against r²SCAN+rVV10": {"on_each_member's_sign": {"agree": 5, "disagree": 0}, "on_each_pair's_order": {"agree": 6, "disagree": 4}, "mean_difference": -1.74, "mean_absolute_difference_as_percent_of_the_mean_size": 50.5, "mean_absolute_difference_in_changes_between_members_as_percent_of_their_mean_size": 160.5}, "rev-vdW-DF2 against r²SCAN+rVV10": {"on_each_member's_sign": {"agree": 5, "disagree": 0}, "on_each_pair's_order": {"agree": 7, "disagree": 2, "too_close_to_tell": 1}, "mean_difference": -0.736, "mean_absolute_difference_as_percent_of_the_mean_size": 21.3, "mean_absolute_difference_in_changes_between_members_as_percent_of_their_mean_size": 56.9}, "HSE06 against r²SCAN+rVV10": {"on_each_member's_sign": {"agree": 5, "disagree": 0}, "on_each_pair's_order": {"agree": 8, "disagree": 2}, "mean_difference": -0.748, "mean_absolute_difference_as_percent_of_the_mean_size": 21.7, "mean_absolute_difference_in_changes_between_members_as_percent_of_their_mean_size": 94.4}}}, {"quantity": "the energy to take off H₂O(g), in eV", "methods_and_checks": ["r²SCAN+rVV10. Each value is one local removal from the lowest structure that a search found, with ligands from within 5 Å. What stays behind was only relaxed, so a value is an upper bound, and can jump by several eV between members with the atom that was within reach and how well its hole heals. All the methods share those structures, so their agreement doesn't make such a jump a trend in etching. None has been checked against a measurement. RPBE, rev-vdW-DF2 and HSE06 are single points on the r²SCAN+rVV10 structures and lattice, and of those only rev-vdW-DF2 has dispersion. The cell keeps the untreated lattice, so a modified layer can be strained. Energies have no zero-point, thermal or spin–orbit terms, and none is a barrier."], "members": [{"member": "1.5 per nm², or 1/4 for each (1×1) cell of the unreconstructed face", "note": "Bonds cut: 2 Zn–O. It had 2 of its 2 ligands already. With the rest in its lowest known form it would be 0.94 eV in r²SCAN+rVV10.", "r²SCAN+rVV10": 1.98, "RPBE": 1.04, "rev-vdW-DF2": 1.71, "HSE06": 1.59}, {"member": "3.0 per nm², or 1/2 for each (1×1) cell of the unreconstructed face", "note": "Bonds cut: 3 Zn–O and 1 O–H. It had 1 of its 2 ligands, and took 1 from other atoms.", "r²SCAN+rVV10": 2.36, "RPBE": 1.32, "rev-vdW-DF2": 2.0, "HSE06": 1.88}, {"member": "4.5 per nm², or 3/4 for each (1×1) cell of the unreconstructed face", "note": "Bonds cut: 2 Zn–O and 1 O–H. It had 1 of its 2 ligands, and took 1 from other atoms.", "r²SCAN+rVV10": 1.93, "RPBE": 1.14, "rev-vdW-DF2": 1.7, "HSE06": 1.6}, {"member": "6.0 per nm², or 1 for each (1×1) cell of the unreconstructed face", "note": "Bonds cut: 2 Zn–O and 1 O–H. It had 1 of its 2 ligands, and took 1 from other atoms.", "r²SCAN+rVV10": 2.3, "RPBE": 1.35, "rev-vdW-DF2": 2.0, "HSE06": 1.89}], "agreement": {"margin": 0.03, "all methods": {"on_each_member's_sign": {"agree": 4, "disagree": 0}, "on_each_pair's_order": {"agree": 4, "disagree": 1, "too_close_to_tell": 1}}, "RPBE against r²SCAN+rVV10": {"on_each_member's_sign": {"agree": 4, "disagree": 0}, "on_each_pair's_order": {"agree": 4, "disagree": 1, "too_close_to_tell": 1}, "mean_difference": -0.93, "mean_absolute_difference_as_percent_of_the_mean_size": 43.4, "mean_absolute_difference_in_changes_between_members_as_percent_of_their_mean_size": 47.2}, "rev-vdW-DF2 against r²SCAN+rVV10": {"on_each_member's_sign": {"agree": 4, "disagree": 0}, "on_each_pair's_order": {"agree": 4, "disagree": 0, "too_close_to_tell": 2}, "mean_difference": -0.29, "mean_absolute_difference_as_percent_of_the_mean_size": 13.5, "mean_absolute_difference_in_changes_between_members_as_percent_of_their_mean_size": 26.1}, "HSE06 against r²SCAN+rVV10": {"on_each_member's_sign": {"agree": 4, "disagree": 0}, "on_each_pair's_order": {"agree": 4, "disagree": 0, "too_close_to_tell": 2}, "mean_difference": -0.402, "mean_absolute_difference_as_percent_of_the_mean_size": 18.8, "mean_absolute_difference_in_changes_between_members_as_percent_of_their_mean_size": 29.2}}}]}